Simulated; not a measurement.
{"formula": "NiRu3As4", "space_group": "Pm", "property": "orbital make-up of the electronic states", "method": {"name": "r²SCAN, with Löwdin's projections of the states", "program": "our DFT code", "known_error": "In our tests on 61 crystals, our DFT code and VASP agreed within 0.05 eV on a centre and 1 point on a share nine times in ten, but another choice of orbitals often changes a share by 10 to 60% of itself, and typically moves a centre by 0.1 eV, or by 0.3 for an early metal's d and 0.7 for a metal's p."}, "notes": ["Our DFT code projects the states on free atoms' orbitals, made orthogonal by Löwdin's method, and our own script averages over energy, so counts and shares are approximate.", "A shell's centre is the mean energy of the middle 80% of its filled states, over all its element's atoms, and its marks are the means around their 10% and 90% points. Its count includes its share of the bonds, so a formally empty shell has one too.", "Energies are from the Fermi level, and states are counted down to −12 eV, or −17 for As 4s and As 4p. A shell may have gaps between its marks, so its centre is a mean and needn't be a level. Weight in a distant band can pull a mark far out, and the centre too.", "Densities of states are of both spins, and are converged to about 5%, except beside narrow peaks and in dips. Those at the Fermi level are averaged over about 0.1 eV, so beside a steep edge they take in its tail.", "The rest of the states lies in shells that aren't named, such as most elements' outer s, or in no orbital, as between the atoms. Most metals' empty p shells aren't projected on, so their neighbours' counts and shares take in part of that weight."], "structure": {"cell": {"a": 5.483, "b": 3.587, "c": 6.111, "beta": 89.74}, "sites": [["Ni", "1a", 0, 0, 0], ["Ru", "1a", 0.5014, 0, 0.0913], ["Ru", "1b", 0.4939, 0.5, 0.4913], ["Ru", "1b", 0.9958, 0.5, 0.5947], ["As", "1a", 0.3004, 0, 0.7151], ["As", "1a", 0.7935, 0, 0.3858], ["As", "1b", 0.1919, 0.5, 0.2072], ["As", "1b", 0.691, 0.5, 0.8787]], "relaxed_in": "r²SCAN", "starting_structure": "a guess, made by putting other elements into another crystal's structure, and relaxing or resizing it with learned potentials"}, "values": {"filled_shells": {"Ni 3d": {"electrons_per_atom": 8.8, "centre_eV": -2.23, "lower_mark_eV": -4.0, "upper_mark_eV": -1.0}, "Ru 4d": {"electrons_per_atom": 7.4, "centre_eV": -2.7, "lower_mark_eV": -5.6, "upper_mark_eV": -0.6}, "As 4s": {"electrons_per_atom": 1.6, "centre_eV": -12.06, "lower_mark_eV": -13.5, "upper_mark_eV": -7.8}, "As 4p": {"electrons_per_atom": 3.4, "centre_eV": -4.59, "lower_mark_eV": -6.9, "upper_mark_eV": -1.9}}, "states_at_the_fermi_level_per_eV_per_atom": 0.31, "mean_states_per_eV_per_atom_in_ranges_from_the_fermi_level": {"−1.5 to 0 eV": 0.88, "−0.3 to 0 eV": 0.4, "0 to 0.3 eV": 0.29, "0 to 1.5 eV": 0.43}, "shares_at_the_fermi_level_percent": {"Ru 4d": 57, "As 4p": 23, "Ni 3d": 12, "As 4s": 4, "the rest": 4}, "states_at_the_fermi_level_per_eV_per_atom_of_its_element": {"Ni 3d": 0.3, "Ru 4d": 0.47, "As 4s": 0.025, "As 4p": 0.14}}, "ground_state": {"method": "r²SCAN", "program": "our DFT code", "energy_above_hull_meV_per_atom": 24, "magnetic_order": "none"}, "notes_on_the_results": {"notes": ["Within 1.5 eV of the Fermi level the density of states, per eV and atom and averaged over about 0.1 eV, is highest (1.29) at −0.75 eV. Within 1.5 eV of the Fermi level it is lowest (0.28) at +0.15 eV."]}, "run_times": {"this_property": ["Our DFT code, r²SCAN single point with density of states (8 atoms, 420 k-points, 2,376-point k-mesh for the density of states): 63 s on 16 vCPUs (AMD EPYC)."]}}